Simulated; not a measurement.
{"title": "C dissolved in CsCl-type RuSi, between its sites and at its vacancies", "series": ["C in silicides, at vacancies", "C in silicides, between the sites", "Light impurities in CsCl-type RuSi, at Ru vacancies", "Light impurities in CsCl-type RuSi, at Si vacancies", "Light impurities in CsCl-type RuSi, between the sites"], "method": "Plane-wave PAW DFT in VASP 6.6.1, in a neutral periodic cell of the ideal crystal, of fixed size, with no spin–orbit coupling. The supercells have no spin, though PBEsol tested the guest's main structures for a moment. The learned potentials PET-OMat-S 1.0 and PET-MAD-S 1.6 proposed structures and shaped the optimiser's steps, and give none of the values. r²SCAN relaxed them with quicker settings: a coarse 2×2×2 k-mesh, a smearing of 0.2 eV, a cutoff of 400 eV, and softer PAW datasets, some with fewer semicore shells. Those also gave the guest's force constants, by central differences with the host held still. Its final energies are single points at 500 eV, with the recommended or harder datasets, on a 5×5×5 mesh in the coarse mesh's density (Harris's energy), extrapolated from a smearing of 0.1 eV to none. For those each structure was given any symmetry that it had within 0.1 Å, and stretched to those datasets' lattice, which was relaxed at 800 eV. r²SCAN+rVV10, PBEsol and RPBE gave single points at those structures on the coarse mesh, stretched to each one's own lattice (for r²SCAN+rVV10 only to first order, by the pressure), and take r²SCAN's correction for the mesh and its force constants. Each relaxed its own gases and elements.", "search": "Each potential relaxed the guest from starts all over the crystal and within 2.8 Å of each vacancy, and shook the lowest forms. Forms with a neighbour of another element in the vacancy, and the guest at that neighbour's site, were also sought. r²SCAN screened the unlike low ones by single points, and relaxed the likeliest. A lower form can be missed, and the guest meets no other defect or guest. Twenty random cases were searched again, harder and from another seed but with the same potentials. They gave no lower interstitial, and one trap that was 0.04 eV lower. ", "definitions": "A solution energy is that of putting one guest atom in the crystal, in the lowest form found, and is positive where that costs energy. It's static unless it has the zero-point energies, of the guest and the gas alone. At a vacancy the guest may take the empty site or lie beside it, and the removed atom joins its own pure element (hexagonal close-packed Ru; diamond-cubic Si), so those energies are lower in a crystal that is poor in that element, and the sites are not for one equilibrium. A binding energy is that gained when an interstitial guest meets a vacancy that is already there. A solubility is the guests per host atom in equilibrium with 1 bar of each named gas, for an ideal gas and guests that don't meet. Above about −2 it only says how far the guest's activity must fall for the solution to be dilute, and any compound that the guest forms with the host would cap it. Values at a temperature count the guest's own harmonic vibrations and its equivalent places, but not the host's vibrations, expansion, melting or changes of phase, which can be worth a decade or two. A relaxation volume is the defect's swelling of the crystal at a fixed shape: the rise in the cell's pressure times its volume, over the bulk modulus for an even scaling of the perfect crystal. A free crystal's can differ much where the crystal is anisotropic or its atoms shift under pressure, and a small one even in sign. The strain energy is roughly what the even swelling would release, and hasn't been taken off.", "known_errors": "We found no sound measurement for this sort of guest and host, so these values are unchecked. In tests, a still finer mesh moved solution and binding energies by up to 0.07 eV (6%) in eight cases, harder datasets at 600 eV by up to 0.04 eV (1%) in six, and a self-consistent density moved five solution energies by up to 0.03 eV (1%). Seventeen metals' vacancies were within 3% of a second program's. The fine mesh's own correction can be 0.6 eV (20 to 60%), so the other methods, which borrow it, aren't wholly independent. The cell's size wasn't tested. Relaxation volumes come from the coarse mesh, and were up to 12% off for five interstitials, and probably about 20% for copper's vacancy, though one doubtful test gave 50%.", "host": {"name": "CsCl-type RuSi", "structure": "CsCl type", "space_group": "Pm-3m (221)", "r²SCAN lattice constants, Å": [2.916, 2.916, 2.916], "r²SCAN bulk modulus, under a uniform stretch with no relaxation, GPa": 280, "supercell": "108 sites, about 12 Å or more from their images", "formation energy, eV per atom": {"r²SCAN": -0.64, "r²SCAN+rVV10": -0.66, "PBEsol": -0.72, "RPBE": -0.61}, "r²SCAN mean Bader charges, e": {"Ru": -0.78, "Si": 0.78}}, "forms": {"as an interstitial": {"solution energy, eV": {"from diamond": {"static": {"r²SCAN": 3.53, "r²SCAN+rVV10": 3.58, "PBEsol": 3.45, "RPBE": 3.27}}, "from CH₄, leaving H₂": {"static": {"r²SCAN": 4.88, "r²SCAN+rVV10": 4.8, "PBEsol": 4.74, "RPBE": 4.72}, "with zero-point energies": {"r²SCAN": 4.34, "r²SCAN+rVV10": 4.26, "PBEsol": 4.22, "RPBE": 4.2}}}, "agreement": "r²SCAN, r²SCAN+rVV10, PBEsol and RPBE put the static solution energy from diamond from 3.27 to 3.58 eV, a spread of 9% of r²SCAN's value.", "log₁₀ of the solubility in this form": {"under CH₄ and H₂": {"100 °C": {"r²SCAN": -55.5, "r²SCAN+rVV10": -54.3, "PBEsol": -53.7, "RPBE": -53.5}, "400 °C": {"r²SCAN": -28.4, "r²SCAN+rVV10": -27.8, "PBEsol": -27.5, "RPBE": -27.3}, "800 °C": {"r²SCAN": -15.6, "r²SCAN+rVV10": -15.2, "PBEsol": -15.1, "RPBE": -15.0}}}, "r²SCAN's lowest form": {"form": "The guest lies 1.46 Å from the nearest site, which is one of Si.", "guest's nearest atoms' distances, Å": {"Si": [1.8, 1.8], "Ru": [2.12, 2.12, 2.12, 2.12]}, "guest's Bader charge, e": -1.96, "guest's Bader volume, Å³": 9.7, "quanta of the guest's vibrations, meV": [73, 73, 112], "relaxation volume, Å³": 11.0, "strain energy of the fixed cell, eV": 0.08, "atoms around the guest (x y z from it, Å)": "Si 0.00 1.80 0.00; Si 0.00 -1.80 0.00; Ru -1.50 0.00 1.50; Ru 1.50 0.00 -1.50; Ru -1.50 0.00 -1.50; Ru 1.50 0.00 1.50; Si 0.00 -1.49 2.95; Si -2.95 -1.49 0.00; Si 0.00 1.49 -2.95; Si 2.95 1.49 0.00; Si 0.00 -1.49 -2.95; Si 2.95 -1.49 0.00; Si 0.00 1.49 2.95; Si -2.95 1.49 0.00"}}, "at the Ru vacancy": {"lone vacancy's formation energy, eV": {"r²SCAN": 1.98, "r²SCAN+rVV10": 2.07, "PBEsol": 2.04, "RPBE": 1.89}, "solution energy, with the making of the vacancy, eV": {"from diamond": {"static": {"r²SCAN": 4.49, "r²SCAN+rVV10": 4.62, "PBEsol": 4.59, "RPBE": 4.24}}, "from CH₄, leaving H₂": {"static": {"r²SCAN": 5.84, "r²SCAN+rVV10": 5.84, "PBEsol": 5.88, "RPBE": 5.69}, "with zero-point energies": {"r²SCAN": 5.3, "r²SCAN+rVV10": 5.3, "PBEsol": 5.36, "RPBE": 5.17}}}, "binding energy, eV": {"static": {"r²SCAN": 1.02, "r²SCAN+rVV10": 1.02, "PBEsol": 0.9, "RPBE": 0.91}, "with zero-point energies": {"r²SCAN": 1.02, "r²SCAN+rVV10": 1.02, "PBEsol": 0.9, "RPBE": 0.92}}, "agreement": "r²SCAN, r²SCAN+rVV10, PBEsol and RPBE put the static binding energy from 0.90 to 1.02 eV, a spread of 12% of r²SCAN's value.", "log₁₀ of the vacancies per host atom that would trap half of the guests": {"100 °C": {"r²SCAN": -14.8, "r²SCAN+rVV10": -14.7, "PBEsol": -13.1, "RPBE": -13.3}, "400 °C": {"r²SCAN": -8.6, "r²SCAN+rVV10": -8.6, "PBEsol": -7.7, "RPBE": -7.8}, "800 °C": {"r²SCAN": -5.8, "r²SCAN+rVV10": -5.8, "PBEsol": -5.2, "RPBE": -5.3}}, "in r²SCAN": {"form": "The guest lies 1.46 Å from the nearest site, which is one of Si. Site with no atom of its own within 0.7 Å: Ru (2.1 Å from the guest).", "guest's nearest atoms' distances, Å": {"Si": [1.77, 1.77], "Ru": [2.12, 2.13, 2.13]}, "guest's Bader charge, e": -1.96, "guest's Bader volume, Å³": 11.5, "quanta of the guest's vibrations, meV": [57, 70, 126], "relaxation volume, Å³": 5.2, "strain energy of the fixed cell, eV": 0.02, "atoms around the guest (x y z from it, Å)": "Si -0.08 1.76 0.08; Si -0.08 -1.76 0.08; Ru 1.50 0.00 -1.50; Ru -1.49 0.00 -1.53; Ru 1.53 0.00 1.49; Si -0.05 -1.44 2.90; Si -2.90 -1.44 0.05; Si -0.05 1.44 2.90; Si -2.90 1.44 0.05; Si 0.00 1.49 -2.93; Si 2.93 1.49 0.00; Si 0.00 -1.49 -2.93; Si 2.93 -1.49 0.00"}}, "at the Si vacancy": {"lone vacancy's formation energy, eV": {"r²SCAN": 0.21, "r²SCAN+rVV10": 0.39, "PBEsol": 0.89, "RPBE": 0.44}, "solution energy, with the making of the vacancy, eV": {"from diamond": {"static": {"r²SCAN": 2.91, "r²SCAN+rVV10": 3.06, "PBEsol": 3.36, "RPBE": 2.84}}, "from CH₄, leaving H₂": {"static": {"r²SCAN": 4.26, "r²SCAN+rVV10": 4.28, "PBEsol": 4.65, "RPBE": 4.29}, "with zero-point energies": {"r²SCAN": 3.7, "r²SCAN+rVV10": 3.73, "PBEsol": 4.11, "RPBE": 3.76}}}, "binding energy, eV": {"static": {"r²SCAN": 0.84, "r²SCAN+rVV10": 0.91, "PBEsol": 0.98, "RPBE": 0.87}, "with zero-point energies": {"r²SCAN": 0.85, "r²SCAN+rVV10": 0.92, "PBEsol": 0.99, "RPBE": 0.88}}, "agreement": "r²SCAN, r²SCAN+rVV10, PBEsol and RPBE put the static binding energy from 0.84 to 0.98 eV, a spread of 17% of r²SCAN's value.", "log₁₀ of the vacancies per host atom that would trap half of the guests": {"100 °C": {"r²SCAN": -12.1, "r²SCAN+rVV10": -13.0, "PBEsol": -14.1, "RPBE": -12.5}, "400 °C": {"r²SCAN": -7.0, "r²SCAN+rVV10": -7.5, "PBEsol": -8.1, "RPBE": -7.2}, "800 °C": {"r²SCAN": -4.7, "r²SCAN+rVV10": -5.0, "PBEsol": -5.3, "RPBE": -4.8}}, "in r²SCAN": {"form": "The guest lies 1.46 Å from the nearest site, which is one of Si. Site with no atom of its own within 0.7 Å: Si (1.5 Å from the guest).", "guest's nearest atoms' distances, Å": {"Si": [1.81], "Ru": [2.09, 2.09, 2.09, 2.09]}, "guest's Bader charge, e": -1.35, "guest's Bader volume, Å³": 10.1, "quanta of the guest's vibrations, meV": [77, 77, 77], "relaxation volume, Å³": 2.2, "strain energy of the fixed cell, eV": 0.0, "atoms around the guest (x y z from it, Å)": "Si 0.00 0.00 1.81; Ru 1.48 1.48 -0.03; Ru 1.48 -1.48 -0.03; Ru -1.48 1.48 -0.03; Ru -1.48 -1.48 -0.03; Si 0.00 -2.87 -1.52; Si -2.87 0.00 -1.52; Si 2.87 0.00 -1.52; Si 0.00 2.87 -1.52; Si 2.93 0.00 1.47; Si 0.00 2.93 1.47; Si 0.00 -2.93 1.47; Si -2.93 0.00 1.47"}}}, "run_times": ["a perfect crystal, relaxed in r²SCAN in VASP, 5 runs (2 atoms): 43 to 171 s each on 32 vCPUs (AMD EPYC, Intel Xeon).", "a perfect crystal, relaxed in PBEsol in VASP, 4 runs (2 atoms): 35 to 61 s each on 32 vCPUs (AMD EPYC, Intel Xeon).", "a perfect crystal, relaxed in RPBE in VASP, 4 runs (2 atoms): 33 to 104 s each on 32 vCPUs (AMD EPYC, Intel Xeon).", "a perfect crystal, relaxed in r²SCAN+rVV10 in VASP, 4 runs (2 atoms): 68 to 169 s each on 32 vCPUs (AMD EPYC, Intel Xeon).", "a reference gas, relaxed in r²SCAN in VASP, with its vibrations, 2 runs (2 to 5 atoms): 197 to 443 s each on 16 vCPUs (AMD EPYC).", "a reference gas, relaxed in PBEsol in VASP, with its vibrations, 2 runs (2 to 5 atoms): 195 to 223 s each on 16 vCPUs (AMD EPYC).", "a reference gas, relaxed in RPBE in VASP, with its vibrations, 2 runs (2 to 5 atoms): 90 to 269 s each on 16 vCPUs (AMD EPYC, Intel Xeon).", "a reference gas, relaxed in r²SCAN+rVV10 in VASP, with its vibrations, 2 runs (2 to 5 atoms): 550 to 2,214 s each on 16 vCPUs (AMD EPYC).", "single points in r²SCAN and r²SCAN+rVV10 in VASP, with Bader charges by critic2, and r²SCAN's levels on the fine mesh, 7 runs (107 to 109 atoms): 1,835 to 3,813 s each on 32 vCPUs (AMD EPYC, Intel Xeon).", "a PBEsol single point in VASP, on the coarse mesh, 7 runs (107 to 109 atoms): 423 to 730 s each on 16 vCPUs (AMD EPYC, Intel Xeon).", "a RPBE single point in VASP, on the coarse mesh, 7 runs (107 to 109 atoms): 665 to 1,094 s each on 16 vCPUs (AMD EPYC, Intel Xeon).", "a search for forms and paths with the learned potential PET-OMat-S 1.0, which only proposes structures (109 atoms): 264 s on 8 vCPUs (AMD EPYC).", "a search for forms and paths with the learned potential PET-MAD-S 1.6, which only proposes structures (109 atoms): 398 s on 8 vCPUs (AMD EPYC).", "the choice of the next runs, with any further paths from the learned potential PET-OMat-S 1.0, 3 runs: 2 to 3 s each on 4 vCPUs (AMD EPYC).", "a r²SCAN single point in VASP, to screen a proposed structure, 11 runs (107 to 109 atoms): 305 to 643 s each on 16 vCPUs (AMD EPYC, Intel Xeon).", "a r²SCAN relaxation in VASP, with the guest's force constants, 3 runs (108 to 109 atoms): 985 to 2,214 s each on 32 vCPUs (AMD EPYC).", "a r²SCAN search for a saddle in VASP, with the guest's force constants and a descent to its ends (109 atoms): 2,645 s on 32 vCPUs (AMD EPYC).", "PBEsol single points in VASP, with and without spin, 4 runs (108 to 109 atoms): 975 to 1,121 s each on 16 vCPUs (AMD EPYC).", "a search for single sites' forms with the learned potential PET-MAD-S 1.6, which only proposes structures, 2 runs (107 atoms): 390 to 628 s each on 4 vCPUs (AMD EPYC).", "a search for single sites' forms with the learned potential PET-OMat-S 1.0, which only proposes structures, 2 runs (107 atoms): 212 to 390 s each on 4 vCPUs (AMD EPYC).", "a r²SCAN relaxation in VASP, 2 runs (107 atoms): 842 to 882 s each on 32 vCPUs (AMD EPYC).", "a search for the guest's forms at a vacancy with the learned potential PET-OMat-S 1.0, which only proposes structures, 4 runs (108 atoms): 85 to 158 s each on 8 vCPUs (AMD EPYC, Intel Xeon).", "a search for the guest's forms at a vacancy with the learned potential PET-MAD-S 1.6, which only proposes structures, 2 runs (108 atoms): 173 to 194 s each on 8 vCPUs (AMD EPYC, Intel Xeon)."]}